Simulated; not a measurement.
{"series": "Diffusion of C along the Σ7 (321)[-111] symmetric tilt boundary of metals", "what_changes": "the host", "about": "These values are gathered from the members' own records, and the series may have further members that aren't given here. A pair of members is compared in the methods that have both. The methods disagree on it if two put it in opposite orders, each by more than any stated margin, and it's otherwise too close to tell if one is within that margin. Signs are counted likewise. A percentage is null where the mean size is within the margin. Agreement between methods doesn't show that they're right.", "quantities": [{"quantity": "activation energy in the easiest direction, in eV", "methods_and_checks": ["r²SCAN forms and saddles in the DFT code, from a learned potential's search, with the other methods as single points on those structures, scaled to their own lattices. They're at 0 K, with one defect in a small periodic cell. Each activation energy counts from the lowest state in its own cell, so a boundary that binds the mover can have a higher one than the crystal and still carry more. H, B, C, N and O were made to travel only as interstitials. This sort missed its lab check, of activation energies in metals. Differences between guests in one metal were off by 0.41 eV, or 148% of their measured size. Differences between metals' self-diffusion were off by 0.50 eV, or 54% of their measured size. Most guests' measurements are of the triple product, which includes segregation, and were compared with the route's top over the guest in the perfect crystal. The median of three of our higher-energy boundaries stood for a polycrystal. Each was taken in its easiest direction, though a real polycrystal needs the harder ones too."], "members": [{"member": "Cu (fcc)", "r²SCAN": 0.8, "PBEsol": 0.87, "RPBE": 0.63}, {"member": "Mo (bcc)", "r²SCAN": 0.55, "PBEsol": 0.59, "RPBE": 0.48}, {"member": "Rh (fcc)", "r²SCAN": 0.6, "PBEsol": 0.56, "RPBE": 0.58}, {"member": "W (bcc)", "r²SCAN": 0.45, "PBEsol": 0.46, "RPBE": 0.39}, {"member": "Ir (fcc)", "r²SCAN": 0.69, "PBEsol": 0.67, "RPBE": 0.65}, {"member": "Au (fcc)", "r²SCAN": 0.67, "PBEsol": 0.7, "RPBE": 0.62}], "agreement": {"margin": 0.05, "all methods": {"on_each_member's_sign": {"agree": 6, "disagree": 0}, "on_each_pair's_order": {"agree": 9, "disagree": 0, "too_close_to_tell": 6}}, "PBEsol against r²SCAN": {"on_each_member's_sign": {"agree": 6, "disagree": 0}, "on_each_pair's_order": {"agree": 13, "disagree": 0, "too_close_to_tell": 2}, "mean_difference": 0.015, "mean_absolute_difference_as_percent_of_the_mean_size": 5.6, "mean_absolute_difference_in_changes_between_members_as_percent_of_their_mean_size": 33.5}, "RPBE against r²SCAN": {"on_each_member's_sign": {"agree": 6, "disagree": 0}, "on_each_pair's_order": {"agree": 9, "disagree": 0, "too_close_to_tell": 6}, "mean_difference": -0.0683, "mean_absolute_difference_as_percent_of_the_mean_size": 10.9, "mean_absolute_difference_in_changes_between_members_as_percent_of_their_mean_size": 37.9}}}, {"quantity": "segregation energy of the lowest state, in eV (negative where it's bound)", "methods_and_checks": ["r²SCAN forms and saddles in the DFT code, from a learned potential's search, with the other methods as single points on those structures, scaled to their own lattices. They're at 0 K, with one defect in a small periodic cell. Each activation energy counts from the lowest state in its own cell, so a boundary that binds the mover can have a higher one than the crystal and still carry more. H, B, C, N and O were made to travel only as interstitials. This sort missed its lab check, of activation energies in metals. Differences between guests in one metal were off by 0.41 eV, or 148% of their measured size. Differences between metals' self-diffusion were off by 0.50 eV, or 54% of their measured size. Most guests' measurements are of the triple product, which includes segregation, and were compared with the route's top over the guest in the perfect crystal. The median of three of our higher-energy boundaries stood for a polycrystal. Each was taken in its easiest direction, though a real polycrystal needs the harder ones too."], "members": [{"member": "Cu (fcc)", "r²SCAN": -0.7, "PBEsol": -0.74, "RPBE": -0.46}, {"member": "Mo (bcc)", "r²SCAN": -1.84, "PBEsol": -1.84, "RPBE": -1.62}, {"member": "Rh (fcc)", "r²SCAN": -0.45, "PBEsol": -0.41, "RPBE": -0.36}, {"member": "W (bcc)", "r²SCAN": -2.29, "PBEsol": -2.25, "RPBE": -2.02}, {"member": "Ir (fcc)", "r²SCAN": -1.44, "PBEsol": -1.38, "RPBE": -1.28}, {"member": "Au (fcc)", "r²SCAN": -0.76, "PBEsol": -0.95, "RPBE": -0.63}], "agreement": {"margin": 0.05, "all methods": {"on_each_member's_sign": {"agree": 6, "disagree": 0}, "on_each_pair's_order": {"agree": 15, "disagree": 0}}, "PBEsol against r²SCAN": {"on_each_member's_sign": {"agree": 6, "disagree": 0}, "on_each_pair's_order": {"agree": 15, "disagree": 0}, "mean_difference": -0.015, "mean_absolute_difference_as_percent_of_the_mean_size": 4.9, "mean_absolute_difference_in_changes_between_members_as_percent_of_their_mean_size": 11.5}, "RPBE against r²SCAN": {"on_each_member's_sign": {"agree": 6, "disagree": 0}, "on_each_pair's_order": {"agree": 15, "disagree": 0}, "mean_difference": 0.185, "mean_absolute_difference_as_percent_of_the_mean_size": 14.8, "mean_absolute_difference_in_changes_between_members_as_percent_of_their_mean_size": 9.7}}}, {"quantity": "activation energy in the easiest direction less the perfect crystal's, in eV", "methods_and_checks": ["r²SCAN forms and saddles in the DFT code, from a learned potential's search, with the other methods as single points on those structures, scaled to their own lattices. They're at 0 K, with one defect in a small periodic cell. Each activation energy counts from the lowest state in its own cell, so a boundary that binds the mover can have a higher one than the crystal and still carry more. H, B, C, N and O were made to travel only as interstitials. This sort missed its lab check, of activation energies in metals. Differences between guests in one metal were off by 0.41 eV, or 148% of their measured size. Differences between metals' self-diffusion were off by 0.50 eV, or 54% of their measured size. Most guests' measurements are of the triple product, which includes segregation, and were compared with the route's top over the guest in the perfect crystal. The median of three of our higher-energy boundaries stood for a polycrystal. Each was taken in its easiest direction, though a real polycrystal needs the harder ones too."], "members": [{"member": "Cu (fcc)", "r²SCAN": -0.36, "PBEsol": -0.33, "RPBE": -0.43}, {"member": "Mo (bcc)", "r²SCAN": -0.77, "PBEsol": -0.74, "RPBE": -0.76}, {"member": "Rh (fcc)", "r²SCAN": -1.01, "PBEsol": -1.26, "RPBE": -0.96}, {"member": "W (bcc)", "r²SCAN": -1.16, "PBEsol": -1.1, "RPBE": -1.09}, {"member": "Ir (fcc)", "r²SCAN": -0.86, "PBEsol": -1.06, "RPBE": -0.84}, {"member": "Au (fcc)", "r²SCAN": 0.14, "PBEsol": 0.19, "RPBE": 0.12}], "agreement": {"margin": 0.05, "all methods": {"on_each_member's_sign": {"agree": 6, "disagree": 0}, "on_each_pair's_order": {"agree": 13, "disagree": 1, "too_close_to_tell": 1}}, "PBEsol against r²SCAN": {"on_each_member's_sign": {"agree": 6, "disagree": 0}, "on_each_pair's_order": {"agree": 13, "disagree": 1, "too_close_to_tell": 1}, "mean_difference": -0.0467, "mean_absolute_difference_as_percent_of_the_mean_size": 14.4, "mean_absolute_difference_in_changes_between_members_as_percent_of_their_mean_size": 26.9}, "RPBE against r²SCAN": {"on_each_member's_sign": {"agree": 6, "disagree": 0}, "on_each_pair's_order": {"agree": 15, "disagree": 0}, "mean_difference": 0.01, "mean_absolute_difference_as_percent_of_the_mean_size": 5.6, "mean_absolute_difference_in_changes_between_members_as_percent_of_their_mean_size": 10.8}}}, {"quantity": "activation energy of that mover's dilute flux in the easiest direction less the perfect crystal's, in eV (with the segregation energy counted)", "methods_and_checks": ["r²SCAN forms and saddles in the DFT code, from a learned potential's search, with the other methods as single points on those structures, scaled to their own lattices. They're at 0 K, with one defect in a small periodic cell. Each activation energy counts from the lowest state in its own cell, so a boundary that binds the mover can have a higher one than the crystal and still carry more. H, B, C, N and O were made to travel only as interstitials. This sort missed its lab check, of activation energies in metals. Differences between guests in one metal were off by 0.41 eV, or 148% of their measured size. Differences between metals' self-diffusion were off by 0.50 eV, or 54% of their measured size. Most guests' measurements are of the triple product, which includes segregation, and were compared with the route's top over the guest in the perfect crystal. The median of three of our higher-energy boundaries stood for a polycrystal. Each was taken in its easiest direction, though a real polycrystal needs the harder ones too."], "members": [{"member": "Cu (fcc)", "r²SCAN": -1.07, "PBEsol": -1.07, "RPBE": -0.89}, {"member": "Mo (bcc)", "r²SCAN": -2.61, "PBEsol": -2.58, "RPBE": -2.38}, {"member": "Rh (fcc)", "r²SCAN": -1.46, "PBEsol": -1.67, "RPBE": -1.32}, {"member": "W (bcc)", "r²SCAN": -3.45, "PBEsol": -3.35, "RPBE": -3.12}, {"member": "Ir (fcc)", "r²SCAN": -2.3, "PBEsol": -2.44, "RPBE": -2.11}, {"member": "Au (fcc)", "r²SCAN": -0.62, "PBEsol": -0.77, "RPBE": -0.51}], "agreement": {"margin": 0.05, "all methods": {"on_each_member's_sign": {"agree": 6, "disagree": 0}, "on_each_pair's_order": {"agree": 15, "disagree": 0}}, "PBEsol against r²SCAN": {"on_each_member's_sign": {"agree": 6, "disagree": 0}, "on_each_pair's_order": {"agree": 15, "disagree": 0}, "mean_difference": -0.0617, "mean_absolute_difference_as_percent_of_the_mean_size": 5.5, "mean_absolute_difference_in_changes_between_members_as_percent_of_their_mean_size": 11.4}, "RPBE against r²SCAN": {"on_each_member's_sign": {"agree": 6, "disagree": 0}, "on_each_pair's_order": {"agree": 15, "disagree": 0}, "mean_difference": 0.197, "mean_absolute_difference_as_percent_of_the_mean_size": 10.3, "mean_absolute_difference_in_changes_between_members_as_percent_of_their_mean_size": 7.0}}}]}